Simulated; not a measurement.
{"series": "Selective deposition: Ru(tmm)(CO)₃ [tricarbonyl(trimethylenemethane)ruthenium] on a layer of each inhibitor on hydroxylated monoclinic ZrO₂(-111), with 4.5 bridging OH per nm²", "what_changes": "the inhibitor", "about": "These values are gathered from the members' own records, and the series may have further members that aren't given here. A pair of members is compared in the methods that have both. The methods disagree on it if two put it in opposite orders, each by more than any stated margin, and it's otherwise too close to tell if one is within that margin. Signs are counted likewise. A percentage is null where the mean size is within the margin. Agreement between methods doesn't show that they're right.", "quantities": [{"quantity": "the whole precursor's adsorption energy on the full layer, in eV", "methods_and_checks": ["Plane-wave PAW DFT on slabs in the DFT code. Learned potentials proposed the structures, r²SCAN+rVV10 converged them, and any other method is a single point on those. Energies have no zero-point terms. Each member has the fastest of its searched reactions, by transition-state theory at 250 °C and 10 Pa, so the sort can change along the series. A product can fall back until its by-product leaves, or until a further step uses it up, which is assumed to take a second. An H atom that splits off an arriving molecule on a metal is assumed not to return. The layer is one packing in a small periodic cell, on an ideal slab, and a missing molecule repeats in every cell. A real layer has a range of gaps, and boundaries and dirt, and can spread aside to make room. A co-reactant can also change it, as by hydrolysing a silane's remaining ligands. So these numbers don't say whether a real film grows. No barrier in a layer has been checked against a measurement. Forty cases on layers were searched again, from another seed and with twice the effort. In r²SCAN+rVV10, 76 bound states moved by 0.06 eV on average (5% of the binding), and three were lower by 0.2 to 0.9 eV. 126 reactions' tops moved by 0.15 eV (13% of their mean distance from the gas's level): 12 were lower by 0.2 to 1.3 eV, and 14 higher by 0.2 to 1.0. So the fastest rate at 250 °C moved over a hundredfold on 17 of 75 faces. Both searches share their potentials and their rules for sites, and can miss the same path. These are calculated steps on ideal slabs, and no forecast of whether or where a film grows, even where the methods agree. A rule that we built on such steps called 22 of 50 published cases of selective deposition rightly (44%), where always saying “no selectivity” gets 25."], "members": [{"member": "AcOH [acetic acid]", "r²SCAN+rVV10": -0.76, "rev-vdW-DF2": -0.59, "optB88-vdW": -0.89, "HSE06-D3(BJ)": -0.77, "ωB97M-V": -0.83}, {"member": "BuSH [butanethiol]", "r²SCAN+rVV10": -0.83, "rev-vdW-DF2": -0.63, "optB88-vdW": -0.95, "HSE06-D3(BJ)": -0.9, "ωB97M-V": -1.01}, {"member": "Hacac [acetylacetone (enol)]", "r²SCAN+rVV10": -0.47, "rev-vdW-DF2": -0.42, "optB88-vdW": -0.62, "HSE06-D3(BJ)": -0.5, "ωB97M-V": -0.52}, {"member": "Si(nPr)(OMe)₃ [trimethoxy(propyl)silane]", "r²SCAN+rVV10": -0.52, "rev-vdW-DF2": -0.39, "optB88-vdW": -0.58, "HSE06-D3(BJ)": -0.58, "ωB97M-V": -0.56}, {"member": "aniline", "rev-vdW-DF2": -0.71, "optB88-vdW": -0.99, "HSE06-D3(BJ)": -0.9, "ωB97M-V": -0.92}, {"member": "butanal", "r²SCAN+rVV10": -0.59, "rev-vdW-DF2": -0.47, "optB88-vdW": -0.75, "HSE06-D3(BJ)": -0.62, "ωB97M-V": -0.67}, {"member": "hexyne [3-hexyne]", "r²SCAN+rVV10": -0.47, "rev-vdW-DF2": -0.37, "optB88-vdW": -0.62, "HSE06-D3(BJ)": -0.43, "ωB97M-V": -0.52}]}, {"quantity": "the energy of the fastest reaction's top on the full layer, from the reactants, in eV", "methods_and_checks": ["Plane-wave PAW DFT on slabs in the DFT code. Learned potentials proposed the structures, r²SCAN+rVV10 converged them, and any other method is a single point on those. Energies have no zero-point terms. Each member has the fastest of its searched reactions, by transition-state theory at 250 °C and 10 Pa, so the sort can change along the series. A product can fall back until its by-product leaves, or until a further step uses it up, which is assumed to take a second. An H atom that splits off an arriving molecule on a metal is assumed not to return. The layer is one packing in a small periodic cell, on an ideal slab, and a missing molecule repeats in every cell. A real layer has a range of gaps, and boundaries and dirt, and can spread aside to make room. A co-reactant can also change it, as by hydrolysing a silane's remaining ligands. So these numbers don't say whether a real film grows. No barrier in a layer has been checked against a measurement. Forty cases on layers were searched again, from another seed and with twice the effort. In r²SCAN+rVV10, 76 bound states moved by 0.06 eV on average (5% of the binding), and three were lower by 0.2 to 0.9 eV. 126 reactions' tops moved by 0.15 eV (13% of their mean distance from the gas's level): 12 were lower by 0.2 to 1.3 eV, and 14 higher by 0.2 to 1.0. So the fastest rate at 250 °C moved over a hundredfold on 17 of 75 faces. Both searches share their potentials and their rules for sites, and can miss the same path. These are calculated steps on ideal slabs, and no forecast of whether or where a film grows, even where the methods agree. A rule that we built on such steps called 22 of 50 published cases of selective deposition rightly (44%), where always saying “no selectivity” gets 25."], "members": [{"member": "AcOH [acetic acid]", "note": "[C₂H₃O₂]* + Ru(tmm)(CO)₃ → [C₂H₃O₂]Ru(tmm)(CO)₂* + CO, where the inhibitor's group is in square brackets.", "r²SCAN+rVV10": 1.36, "rev-vdW-DF2": 1.53, "optB88-vdW": 1.13, "HSE06-D3(BJ)": 1.37, "ωB97M-V": 1.06}, {"member": "BuSH [butanethiol]", "note": "[C₄H₉S]* + Ru(tmm)(CO)₃ → [C₄H₉S]Ru(tmm)(CO)₂* + CO, where the inhibitor's group is in square brackets.", "r²SCAN+rVV10": 0.94, "rev-vdW-DF2": 1.1, "optB88-vdW": 0.73, "HSE06-D3(BJ)": 0.98, "ωB97M-V": 0.84}, {"member": "Hacac [acetylacetone (enol)]", "note": "O–H* + Ru(tmm)(CO)₃ → O–Ru(CO)₃(tmm·H)*. Its top is a constrained structure, and no saddle. Somewhere on its path inhibitors have moved across the face, with no barrier calculated for that. Somewhere on its path other bonds changed too, or an inhibitor was pushed up.", "r²SCAN+rVV10": 2.95, "rev-vdW-DF2": 3.17, "optB88-vdW": 2.84, "HSE06-D3(BJ)": 3.16, "ωB97M-V": 3.13}, {"member": "Si(nPr)(OMe)₃ [trimethoxy(propyl)silane]", "note": "O–H* + Ru(tmm)(CO)₃ → O–Ru(CO)₃(tmm·H)*. Its top is a constrained structure, and no saddle. Somewhere on its path other bonds changed too, or an inhibitor was pushed up.", "r²SCAN+rVV10": 3.12, "rev-vdW-DF2": 3.38, "optB88-vdW": 3.06, "HSE06-D3(BJ)": 3.22, "ωB97M-V": 3.21}, {"member": "aniline", "note": "[C₆H₆N]* + Ru(tmm)(CO)₃ → [C₆H₆N]Ru(tmm)(CO)₂* + CO, where the inhibitor's group is in square brackets.", "r²SCAN+rVV10": 1.16, "rev-vdW-DF2": 1.31, "optB88-vdW": 0.94, "HSE06-D3(BJ)": 1.07, "ωB97M-V": 0.93}, {"member": "butanal", "note": "[C₄H₉O]* + Ru(tmm)(CO)₃ → [C₄H₉O]Ru(tmm)(CO)₂* + CO, where the inhibitor's group is in square brackets.", "r²SCAN+rVV10": 1.5, "rev-vdW-DF2": 1.73, "optB88-vdW": 1.31, "HSE06-D3(BJ)": 1.57, "ωB97M-V": 1.16}, {"member": "hexyne [3-hexyne]", "note": "O–H* + Ru(tmm)(CO)₃ → O–Ru(CO)₃(tmm·H)*. Somewhere on its path inhibitors have moved across the face, with no barrier calculated for that. Somewhere on its path other bonds changed too, or an inhibitor was pushed up.", "r²SCAN+rVV10": 3.02, "rev-vdW-DF2": 3.22, "optB88-vdW": 2.89, "HSE06-D3(BJ)": 3.2, "ωB97M-V": 3.35}]}, {"quantity": "the whole precursor's adsorption energy on the layer with one molecule missing, in eV", "methods_and_checks": ["Plane-wave PAW DFT on slabs in the DFT code. Learned potentials proposed the structures, r²SCAN+rVV10 converged them, and any other method is a single point on those. Energies have no zero-point terms. Each member has the fastest of its searched reactions, by transition-state theory at 250 °C and 10 Pa, so the sort can change along the series. A product can fall back until its by-product leaves, or until a further step uses it up, which is assumed to take a second. An H atom that splits off an arriving molecule on a metal is assumed not to return. The layer is one packing in a small periodic cell, on an ideal slab, and a missing molecule repeats in every cell. A real layer has a range of gaps, and boundaries and dirt, and can spread aside to make room. A co-reactant can also change it, as by hydrolysing a silane's remaining ligands. So these numbers don't say whether a real film grows. No barrier in a layer has been checked against a measurement. Forty cases on layers were searched again, from another seed and with twice the effort. In r²SCAN+rVV10, 76 bound states moved by 0.06 eV on average (5% of the binding), and three were lower by 0.2 to 0.9 eV. 126 reactions' tops moved by 0.15 eV (13% of their mean distance from the gas's level): 12 were lower by 0.2 to 1.3 eV, and 14 higher by 0.2 to 1.0. So the fastest rate at 250 °C moved over a hundredfold on 17 of 75 faces. Both searches share their potentials and their rules for sites, and can miss the same path. These are calculated steps on ideal slabs, and no forecast of whether or where a film grows, even where the methods agree. A rule that we built on such steps called 22 of 50 published cases of selective deposition rightly (44%), where always saying “no selectivity” gets 25."], "members": [{"member": "AcOH [acetic acid]", "r²SCAN+rVV10": -0.91, "rev-vdW-DF2": -0.74, "optB88-vdW": -1.04, "HSE06-D3(BJ)": -1.0, "ωB97M-V": -1.0}, {"member": "BuSH [butanethiol]", "r²SCAN+rVV10": -0.96, "rev-vdW-DF2": -0.82, "optB88-vdW": -1.14, "HSE06-D3(BJ)": -1.04, "ωB97M-V": -1.06}, {"member": "Hacac [acetylacetone (enol)]", "r²SCAN+rVV10": -0.6, "rev-vdW-DF2": -0.49, "optB88-vdW": -0.76, "HSE06-D3(BJ)": -0.67, "ωB97M-V": -0.68}, {"member": "Si(nPr)(OMe)₃ [trimethoxy(propyl)silane]", "r²SCAN+rVV10": -1.11, "rev-vdW-DF2": -0.87, "optB88-vdW": -1.23, "HSE06-D3(BJ)": -1.17, "ωB97M-V": -1.2}, {"member": "aniline", "r²SCAN+rVV10": -0.98, "rev-vdW-DF2": -0.8, "optB88-vdW": -1.1, "HSE06-D3(BJ)": -1.1, "ωB97M-V": -1.07}, {"member": "butanal", "r²SCAN+rVV10": -0.98, "rev-vdW-DF2": -0.78, "optB88-vdW": -1.12, "HSE06-D3(BJ)": -1.04, "ωB97M-V": -1.07}, {"member": "hexyne [3-hexyne]", "r²SCAN+rVV10": -0.67, "rev-vdW-DF2": -0.38, "optB88-vdW": -0.76, "HSE06-D3(BJ)": -0.57}]}, {"quantity": "the energy of the fastest reaction's top on the layer with one molecule missing, from the reactants, in eV", "methods_and_checks": ["Plane-wave PAW DFT on slabs in the DFT code. Learned potentials proposed the structures, r²SCAN+rVV10 converged them, and any other method is a single point on those. Energies have no zero-point terms. Each member has the fastest of its searched reactions, by transition-state theory at 250 °C and 10 Pa, so the sort can change along the series. A product can fall back until its by-product leaves, or until a further step uses it up, which is assumed to take a second. An H atom that splits off an arriving molecule on a metal is assumed not to return. The layer is one packing in a small periodic cell, on an ideal slab, and a missing molecule repeats in every cell. A real layer has a range of gaps, and boundaries and dirt, and can spread aside to make room. A co-reactant can also change it, as by hydrolysing a silane's remaining ligands. So these numbers don't say whether a real film grows. No barrier in a layer has been checked against a measurement. Forty cases on layers were searched again, from another seed and with twice the effort. In r²SCAN+rVV10, 76 bound states moved by 0.06 eV on average (5% of the binding), and three were lower by 0.2 to 0.9 eV. 126 reactions' tops moved by 0.15 eV (13% of their mean distance from the gas's level): 12 were lower by 0.2 to 1.3 eV, and 14 higher by 0.2 to 1.0. So the fastest rate at 250 °C moved over a hundredfold on 17 of 75 faces. Both searches share their potentials and their rules for sites, and can miss the same path. These are calculated steps on ideal slabs, and no forecast of whether or where a film grows, even where the methods agree. A rule that we built on such steps called 22 of 50 published cases of selective deposition rightly (44%), where always saying “no selectivity” gets 25."], "members": [{"member": "AcOH [acetic acid]", "note": "Ru(tmm)(CO)₃ → Ru(tmm)(CO)₂* + CO. It rises to its products."}, {"member": "BuSH [butanethiol]", "note": "[C₄H₉S]* + Ru(tmm)(CO)₃ → [C₄H₉S]Ru(tmm)(CO)₂* + CO, where the inhibitor's group is in square brackets.", "r²SCAN+rVV10": 0.63, "rev-vdW-DF2": 0.82, "optB88-vdW": 0.41, "HSE06-D3(BJ)": 0.68, "ωB97M-V": 0.56}, {"member": "Hacac [acetylacetone (enol)]", "note": "Ru(tmm)(CO)₃ → Ru(tmm)(CO)₂* + CO.", "r²SCAN+rVV10": 1.33, "rev-vdW-DF2": 1.61, "optB88-vdW": 1.11, "HSE06-D3(BJ)": 1.37, "ωB97M-V": 1.28}, {"member": "Si(nPr)(OMe)₃ [trimethoxy(propyl)silane]", "note": "Ru(tmm)(CO)₃ → Ru(tmm)(CO)₂* + CO.", "r²SCAN+rVV10": 0.83, "rev-vdW-DF2": 1.01, "optB88-vdW": 0.57, "HSE06-D3(BJ)": 0.72, "ωB97M-V": 0.55}, {"member": "aniline", "note": "Ru(tmm)(CO)₃ → Ru(tmm)(CO)₂* + CO. Somewhere on its path other bonds changed too, or an inhibitor was pushed up.", "rev-vdW-DF2": 1.06, "optB88-vdW": 0.67, "HSE06-D3(BJ)": 0.75, "ωB97M-V": 0.71}, {"member": "butanal", "note": "Ru(tmm)(CO)₃ → Ru(tmm)(CO)₂* + CO.", "rev-vdW-DF2": 1.08, "optB88-vdW": 0.68, "HSE06-D3(BJ)": 0.93, "ωB97M-V": 0.81}, {"member": "hexyne [3-hexyne]", "note": "O–H* + Ru(tmm)(CO)₃ → O–Ru(CO)₃(tmm·H)*. Somewhere on its path other bonds changed too, or an inhibitor was pushed up.", "r²SCAN+rVV10": 0.82, "rev-vdW-DF2": 1.0, "optB88-vdW": 0.59, "HSE06-D3(BJ)": 0.86}]}]}